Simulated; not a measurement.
{"step": "CH2C(CH2)N* → CH2CN* + CH2*", "face": "NiSi(111)", "method": "r²SCAN+rVV10 single points in two plane-wave PAW programs, our DFT code and VASP 6.6.1 (at 600 eV, mostly on its GW or hard potentials, with real-space projectors and from a rough start in RPBE), on a saddle and the minima on its two sides, as rev-vdW-DF2 made them from a learned potential's path. They share the slab of 90 atoms, the k-mesh and the smearing. Both values are without spin, so that they can be compared. rev-vdW-DF2 found no moment at the saddle, though r²SCAN may have a lower, magnetic state. The minima needn't be the lowest states of the reactants and products, and a star marks what is adsorbed. This tests the programs, and says nothing of the functional's own error.", "bonded": {"before": "C to 1 Si; C to 1 Ni (×2); N to 2 Si", "top": "C to 1 Si; C to 1 Ni; C to 1 Ni and 1 Si; N to 2 Si", "after": "C to 1 Si; C to 1 Ni; C to 1 Ni and 1 Si; N to 2 Si"}, "top_above_the_minimum_before_it_eV": {"our DFT code": 1.091, "VASP": 1.089, "difference": "0.002 eV, 0.2% of their mean size"}, "top_above_the_minimum_after_it_eV": {"our DFT code": 0.226, "VASP": 0.227, "difference": "0.001 eV, 0.4% of their mean size"}, "run_times": ["r²SCAN+rVV10 single point on a slab in our DFT code, with a search for lower electronic states, 3 runs (98 atoms): 157 to 475 s each on 16 vCPUs (AMD EPYC, Intel Xeon)."]}